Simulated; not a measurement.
{"subject": "Diffusion of F along the Σ11 (332)[1-10] symmetric tilt boundary of W (bcc)", "series": ["Solutes and the host's own atoms diffusing along the Σ11 (332)[1-10] symmetric tilt boundary of W (bcc), in which the moving element changes", "Diffusion of F along grain boundaries of W (bcc), in which the boundary changes", "Diffusion of F along the Σ11 (332)[1-10] symmetric tilt boundary of metals, in which the host changes"], "method": "Plane-wave PAW r²SCAN, at a cutoff of 570 eV, with no spin–orbit coupling, zero-point energy, tunnelling or entropy. The periodic cell has 152 sites and one defect, 10.4 Å from its images. Its size is fixed, as are the atoms at its second boundary, 13.1 Å away. The perfect crystal's cell has 128 sites, and meshes that are about as dense. A learned potential proposed the defect's forms and the hops between them, some of several atoms at once, within about 4.5 Å of the boundary. An optimiser of ours then relaxed on r²SCAN's forces the forms that might be lowest, and the forms and saddles of the lowest routes, aiming at 0.03 eV/Å, on 4 k-points and with a Gaussian smearing of 0.25 eV. Those runs had no spin. For some lesser hop it found only a path that stays under the route's top, and no saddle. Hops in which atoms pass from site to site in a ring round the cell were left out. Each relaxed hop was traced from end to end, in steps that move no atom by more than about 1 Å, so a short one may have no points but its ends and its top. No frequencies were calculated. Each energy is a single point on 21 k-points, with a search for lower electronic states, extrapolated from a smearing of 0.15 eV. There the program solves a few k-points and interpolates to the rest, and the search's trials take a coarser mesh. The other methods are such single points on r²SCAN's deciding structures, on 21 k-points, scaled to their own volume of W: PBEsol (510 eV, lengths × 0.9952) and RPBE (510 eV, lengths × 1.0091). Lengths, charges and moments are r²SCAN's. A route is a chain of hops that carries F on without end, at least partly along the named direction, and its migration barrier is its highest point over that defect's lowest form. A guest and its vacancy or extra atom travel together, within about half the cell's width, so routes on which they part are left out. Each activation energy counts from the lowest state in its own cell, so where the boundary binds the mover it can have a higher one than the crystal and still carry more. An activation energy adds the cost of forming that defect from the lowest state of F in the same cell, with the host's atoms taken from or given to the perfect crystal.", "known_errors": "In random cases without a gap, a second search, twice as hard and on another potential, changed the easiest direction's value by 0.03 eV on average (2% of the mean value), and by over 0.1 eV in 4 of 32, and the other direction's by 0.02 eV on average (1% of the mean value), and by over 0.1 eV in 3 of 32. In tests, mostly of metals' grain boundaries, a new search in a cell of about twice the area changed the easiest direction's value by 0.15 eV on average (8% of the mean value), and by over 0.1 eV in 7 of 12, and the other direction's by 0.13 eV on average (6% of the mean value), and by over 0.1 eV in 3 of 11. One ordered boundary or interface at 0 K isn't a real one, which is more disordered and has many routes.", "lab_check": "This sort missed its lab check, of activation energies in metals. Differences between guests in one metal were off by 0.41 eV, or 148% of their measured size. Differences between metals' self-diffusion were off by 0.50 eV, or 54% of their measured size. Most guests' measurements are of the triple product, which includes segregation, and were compared with the route's top over the guest in the perfect crystal. The median of three of our higher-energy boundaries stood for a polycrystal. Each was taken in its easiest direction, though a real polycrystal needs the harder ones too.", "clean_boundary": {"method": "r²SCAN", "crystal": "bcc", "sigma": 11, "disorientation_deg": 50.48, "energy_J_m2": 2.578, "excess_volume_A": 0.26, "work_of_separation_J_m2": 5.22, "roomiest_hole_radius_A": 2.06, "roomiest_hole_radius_in_the_bulk_A": 1.77, "repeat_in_coincidence_cells": 1, "found_by": "A search of 6,143 trials on interatomic potentials, ranked by the learned PET-MAD, varied the grains' slide, the boundary's number of atoms and its repeat, at the crystal's composition. r²SCAN relaxed the lowest candidates, and this is the lowest of those that ended soundly, or the simplest that ties with it. Another form lies within 3% of its energy."}, "in_the_perfect_crystal": [{"defect": "F on a site", "searched": {"PET-MAD": {"starts": 5, "forms": 2}, "r²SCAN": {"forms": 1}}, "forms": [{"form": "A", "F": {"neighbours_A": {"W": [2.19, 2.33, 2.34, 2.34, 2.35]}, "next_atom_beyond_those_A": 3.35, "Voronoi_volume_A3": 14.9, "from_the_nearest_W_site_A": 1.06, "Bader_charge_e": -0.79}, "over_the_lowest_form_eV": {"r²SCAN": 0.0}}], "lowest_form_over_the_lowest_state_of_F_here_eV": {"r²SCAN": 0.0, "PBEsol": 0.0, "RPBE": 0.0}}, {"defect": "F in place of W, with one W vacancy", "not_calculated": "The learned potential put this defect's forms, and any routes that it found, over 1 eV above another's."}, {"defect": "F as an interstitial", "searched": {"PET-MAD": {"starts": 22, "forms": 2, "paths": 70}, "r²SCAN": {"forms": 1, "paths": 5, "further_tops_looked_at": 5}}, "forms": [{"form": "A", "F": {"neighbours_A": {"W": [2.01, 2.01, 2.02, 2.02]}, "next_atom_beyond_those_A": 2.9, "Voronoi_volume_A3": 10.8, "Bader_charge_e": -0.84}, "over_the_lowest_form_eV": {"r²SCAN": 0.0}}], "lowest_form_over_the_lowest_state_of_F_here_eV": {"r²SCAN": 0.59, "PBEsol": 0.68, "RPBE": 0.81}, "main_hops": [{"hop": 1, "between_forms": ["A", "A"], "atoms_that_move_A": [["F", 1.12]], "F_at_the_top": {"neighbours_A": {"W": [1.97, 1.97, 2.04, 2.37, 2.37]}, "next_atom_beyond_those_A": 2.8, "Voronoi_volume_A3": 10.9, "Bader_charge_e": -0.85}, "top_over_its_two_ends_eV": {"r²SCAN": [0.37, 0.37]}, "top_over_the_lowest_form_eV": {"r²SCAN": 0.37}}], "lowest_route_in_any_direction": {"hops_in_a_repeat": 4, "repeat_A": 3.17, "highest_hop": 1, "migration_barrier_eV": {"r²SCAN": 0.37, "PBEsol": 0.36, "RPBE": 0.33}}}], "at_the_boundary": [{"defect": "F on a site", "searched": {"PET-MAD": {"starts": 22, "forms": 9}, "r²SCAN": {"forms": 2}}, "forms": [{"form": "A", "F": {"height_A": 0.67, "neighbours_A": {"W": [2.16, 2.2, 2.23, 2.31]}, "next_atom_beyond_those_A": 3.34, "Voronoi_volume_A3": 17.1, "from_the_nearest_W_site_A": 1.3, "Bader_charge_e": -0.79}, "over_the_lowest_form_eV": {"r²SCAN": 0.0}}, {"form": "B", "F": {"height_A": 0.09, "neighbours_A": {"W": [2.15, 2.16, 2.17]}, "next_atom_beyond_those_A": 2.9, "Voronoi_volume_A3": 15.6, "from_the_nearest_W_site_A": 0.98, "Bader_charge_e": -0.8}, "over_the_lowest_form_eV": {"r²SCAN": 0.07}}], "lowest_form_over_the_lowest_state_of_F_here_eV": {"r²SCAN": 0.77, "PBEsol": 0.89, "RPBE": 0.65}}, {"defect": "F in place of W, with one W vacancy", "not_calculated": "The learned potential put this defect's forms, and any routes that it found, over 1 eV above another's."}, {"defect": "F as an interstitial", "searched": {"PET-MAD": {"starts": 98, "forms": 46, "paths": 546}, "r²SCAN": {"forms": 13, "paths": 5, "further_tops_looked_at": 13}}, "forms": [{"form": "A", "F": {"height_A": 1.78, "neighbours_A": {"W": [2.13, 2.14, 2.23, 2.29, 2.42]}, "next_atom_beyond_those_A": 3.25, "Voronoi_volume_A3": 13.4, "Bader_charge_e": -0.83}, "host_atoms_well_off_their_sites": 1, "over_the_lowest_form_eV": {"r²SCAN": 0.0}}, {"form": "B", "F": {"height_A": 1.78, "neighbours_A": {"W": [2.13, 2.14, 2.23, 2.31, 2.37]}, "next_atom_beyond_those_A": 3.19, "Voronoi_volume_A3": 13.3, "Bader_charge_e": -0.83}, "host_atoms_well_off_their_sites": 1, "over_the_lowest_form_eV": {"r²SCAN": 0.04}}, {"form": "C", "F": {"height_A": 0.46, "neighbours_A": {"W": [2.1, 2.14, 2.25, 2.3, 2.34]}, "next_atom_beyond_those_A": 3.24, "Voronoi_volume_A3": 13.3, "Bader_charge_e": -0.83}, "over_the_lowest_form_eV": {"r²SCAN": 0.14}}, {"form": "D", "F": {"height_A": 0.71, "neighbours_A": {"W": [2.12, 2.21, 2.27, 2.28, 2.33]}, "next_atom_beyond_those_A": 2.8, "Voronoi_volume_A3": 12.5, "Bader_charge_e": -0.82}, "over_the_lowest_form_eV": {"r²SCAN": 0.18}}, {"form": "E", "F": {"height_A": 0.48, "neighbours_A": {"W": [2.09, 2.13, 2.24, 2.26, 2.37]}, "next_atom_beyond_those_A": 3.26, "Voronoi_volume_A3": 13.2, "Bader_charge_e": -0.83}, "over_the_lowest_form_eV": {"r²SCAN": 0.18}}, {"form": "F", "F": {"height_A": 2.05, "neighbours_A": {"W": [2.16, 2.19, 2.22, 2.22, 2.33, 2.68]}, "next_atom_beyond_those_A": 3.11, "Voronoi_volume_A3": 12.3, "Bader_charge_e": -0.83}, "host_atoms_well_off_their_sites": 1, "over_the_lowest_form_eV": {"r²SCAN": 0.8}}], "lowest_form_over_the_lowest_state_of_F_here_eV": {"r²SCAN": 0.0, "PBEsol": 0.0, "RPBE": 0.0}, "main_hops": [{"hop": 1, "between_forms": ["D", "A"], "atoms_that_move_A": [["F", 1.31]], "F_at_the_top": {"height_A": 1.24, "neighbours_A": {"W": [2.08, 2.13, 2.16]}, "next_atom_beyond_those_A": 2.6, "Voronoi_volume_A3": 13.5, "Bader_charge_e": -0.82}, "top_over_its_two_ends_eV": {"r²SCAN": [0.11, 0.29]}, "top_over_the_lowest_form_eV": {"r²SCAN": 0.29}}, {"hop": 2, "between_forms": ["A", "E"], "atoms_that_move_A": [["F", 2.26], ["W", 1.28]], "F_at_the_top": {"height_A": 0.17, "neighbours_A": {"W": [2.04, 2.05, 2.15]}, "next_atom_beyond_those_A": 2.7, "Voronoi_volume_A3": 13.0, "Bader_charge_e": -0.82}, "top_over_its_two_ends_eV": {"r²SCAN": [0.5, 0.32]}, "top_over_the_lowest_form_eV": {"r²SCAN": 0.5}}, {"hop": 3, "between_forms": ["D", "E"], "atoms_that_move_A": [["F", 2.01]], "F_at_the_top": {"height_A": 0.47, "neighbours_A": {"W": [2.03, 2.16, 2.18]}, "next_atom_beyond_those_A": 2.49, "Voronoi_volume_A3": 12.8, "Bader_charge_e": -0.82}, "top_over_its_two_ends_eV": {"r²SCAN": [0.88, 0.88]}, "top_over_the_lowest_form_eV": {"r²SCAN": 1.06}}, {"hop": 4, "between_forms": ["A", "F"], "atoms_that_move_A": [["F", 1.74]], "F_at_the_top": {"height_A": 1.93, "neighbours_A": {"W": [2.11, 2.12, 2.18]}, "next_atom_beyond_those_A": 2.48, "Voronoi_volume_A3": 13.0, "Bader_charge_e": -0.82}, "top_over_its_two_ends_eV": {"r²SCAN": [1.09, 0.29]}, "top_over_the_lowest_form_eV": {"r²SCAN": 1.09}}, {"hop": 5, "between_forms": ["F", "C"], "atoms_that_move_A": [["F", 4.75]], "F_at_the_top": {"height_A": 0.74, "neighbours_A": {"W": [2.03, 2.04, 2.04]}, "next_atom_beyond_those_A": 2.42, "Voronoi_volume_A3": 11.8, "Bader_charge_e": -0.85}, "top_over_its_two_ends_eV": {"r²SCAN": [1.68, 2.34]}, "top_over_the_lowest_form_eV": {"r²SCAN": 2.48}}], "lowest_route_along_[1-10]": {"hops_in_a_repeat": 4, "repeat_A": {"[1-10]": 4.48, "[11-3]": 0.0}, "highest_hop": 5, "migration_barrier_eV": {"r²SCAN": 2.48, "PBEsol": 2.56, "RPBE": 2.39}}, "lowest_route_along_[11-3]": {"hops_in_a_repeat": 6, "repeat_A": {"[1-10]": 0.0, "[11-3]": 5.25}, "highest_hop": 3, "migration_barrier_eV": {"r²SCAN": 1.06, "PBEsol": 0.96, "RPBE": 0.93}}}], "result": {"in the perfect crystal": {"carried_in_r²SCAN_by": "F as an interstitial", "activation_energy_eV": {"r²SCAN": 0.96, "PBEsol": 1.04, "RPBE": 1.14}}, "along [1-10]": {"carried_in_r²SCAN_by": "F as an interstitial", "activation_energy_eV": {"r²SCAN": 2.48, "PBEsol": 2.56, "RPBE": 2.39}}, "along [11-3]": {"carried_in_r²SCAN_by": "F as an interstitial", "activation_energy_eV": {"r²SCAN": 1.06, "PBEsol": 0.96, "RPBE": 0.93}}, "segregation_energy_eV_negative_if_bound": {"r²SCAN": -3.09, "PBEsol": -2.88, "RPBE": -2.71}, "easiest_top_over_the_lowest_state_in_the_perfect_crystal_eV": {"r²SCAN": -2.03, "PBEsol": -1.92, "RPBE": -1.78}, "easiest_direction_less_the_perfect_crystal_eV": {"r²SCAN": 0.11, "PBEsol": -0.08, "RPBE": -0.21}, "agreement": "The methods disagree on the sign. In PBEsol and RPBE the activation energy is lower along the boundary. In r²SCAN the activation energy is higher along the boundary. They span 0.32 eV, or 152% of the largest.", "with_the_segregation_energy_counted": {"about": "That difference plus the segregation energy is the change in the activation energy of the flux of F, while it's dilute and in equilibrium with the perfect crystal. A strongly bound one soon fills its sites, and then gains less.", "easiest_direction_less_the_perfect_crystal_eV": {"r²SCAN": -2.98, "PBEsol": -2.97, "RPBE": -2.92}, "agreement": "The methods agree on the sign. In r²SCAN, PBEsol and RPBE that flux has a lower activation energy along the boundary. They span 0.06 eV, or 2% of the largest."}, "log10_rates": {"about": "The common logarithm of (kT/h) exp(−E/kT), per second, with that activation energy as E. The prefactor is assumed, and entropies and correlation are left out, so it may be off by a few powers of ten.", "at_100_C": {"easiest direction": {"r²SCAN": -1.4, "PBEsol": -0.1, "RPBE": 0.3, "spread": 1.7}, "perfect crystal": {"r²SCAN": -0.1, "PBEsol": -1.2, "RPBE": -2.5, "spread": 2.4}}, "at_400_C": {"easiest direction": {"r²SCAN": 5.2, "PBEsol": 6.0, "RPBE": 6.2, "spread": 1.0}, "perfect crystal": {"r²SCAN": 6.0, "PBEsol": 5.4, "RPBE": 4.6, "spread": 1.4}}}}, "structures": {"of": "F as an interstitial, at the boundary, relaxed in r²SCAN", "cell_A": [[8.9633, 5.2552, 0.0], [-8.9633, 5.2552, 0.0], [0.0, 0.0, 26.1958]], "boundary_at_z_A": 13.1, "symbols": "W W W W W W W W W W W W W W W W W W W W W W W W W W W W W W W W W W W W W W W W W W W W W W W W W W W W W W W W W W W W W W W W W W W W W W W W W W W W W W W W W W W W W W W W W W W W W W W W W W W W W W W W W W W W W W W W W W W W W W W W W W W W W W W W W W W W W W W W W W W W W W W W W W W W W W W W F", "lowest_form_A": [[-4.38, 6.34, 0.64], [-2.14, 10.18, 1.0], [-4.33, 8.73, 1.9], [-0.15, 6.1, 24.29], [-2.34, 7.55, 25.2], [-0.1, 8.97, 25.56], [0.1, 1.09, 0.64], [2.34, 4.92, 1.0], [0.15, 3.47, 1.9], [4.33, 0.84, 24.29], [2.14, 2.29, 25.2], [4.38, 3.71, 25.56], [0.1, 6.34, 0.64], [2.34, 10.18, 1.0], [0.15, 8.73, 1.9], [4.33, 6.1, 24.29], [2.14, 7.55, 25.2], [4.38, 8.97, 25.56], [4.59, 6.34, 0.64], [6.82, 10.18, 1.0], [4.64, 8.73, 1.9], [8.81, 6.1, 24.29], [6.62, 7.55, 25.2], [8.86, 8.97, 25.56], [-2.1, 7.29, 2.46], [-4.36, 5.85, 3.18], [-2.1, 9.68, 3.81], [-4.35, 8.25, 4.53], [-2.12, 6.81, 5.17], [-4.36, 5.38, 5.85], [-2.12, 9.21, 6.53], [-4.37, 7.77, 7.2], [-2.13, 6.34, 7.86], [-4.38, 10.16, 8.54], [-2.14, 8.73, 9.24], [-4.39, 7.3, 9.86], [-2.15, 5.85, 10.53], [-4.39, 9.69, 11.18], [-2.18, 8.3, 11.98], [-4.42, 6.8, 12.42], [-0.11, 9.36, 13.73], [-2.2, 5.4, 13.14], [-0.03, 6.97, 15.04], [-2.35, 8.6, 15.68], [-0.11, 9.89, 16.32], [-2.36, 6.02, 17.02], [-0.11, 7.5, 17.66], [-2.36, 8.96, 18.31], [-0.12, 10.38, 18.99], [-2.37, 6.56, 19.67], [-0.13, 8.0, 20.34], [-2.37, 9.43, 21.03], [-0.13, 5.61, 21.67], [-2.38, 7.04, 22.38], [-0.13, 8.48, 23.01], [-2.38, 9.91, 23.73], [2.38, 2.03, 2.46], [0.13, 0.6, 3.19], [2.38, 4.42, 3.81], [0.13, 2.99, 4.53], [2.36, 1.56, 5.18], [0.12, 0.13, 5.85], [2.36, 3.95, 6.53], [0.11, 2.52, 7.21], [2.35, 1.08, 7.88], [0.11, 4.9, 8.54], [2.34, 3.48, 9.25], [0.1, 2.04, 9.89], [2.34, 0.61, 10.6], [0.1, 4.43, 11.2], [2.32, 2.98, 12.04], [0.07, 1.56, 12.47], [4.44, 4.12, 13.73], [2.16, 0.3, 14.11], [4.29, 1.74, 15.02], [2.15, 3.19, 15.57], [4.38, 4.65, 16.31], [2.11, 0.81, 16.96], [4.36, 2.25, 17.66], [2.13, 3.69, 18.31], [4.36, 5.12, 18.99], [2.11, 1.3, 19.66], [4.35, 2.74, 20.34], [2.11, 4.17, 21.02], [4.35, 0.36, 21.67], [2.1, 1.78, 22.38], [4.35, 3.22, 23.01], [2.1, 4.66, 23.74], [2.38, 7.29, 2.46], [0.13, 5.85, 3.18], [2.38, 9.68, 3.81], [0.13, 8.25, 4.53], [2.36, 6.81, 5.18], [0.13, 5.38, 5.86], [2.36, 9.2, 6.53], [0.12, 7.77, 7.2], [2.35, 6.34, 7.89], [0.11, 10.16, 8.54], [2.34, 8.73, 9.24], [0.1, 7.3, 9.87], [2.32, 5.87, 10.62], [0.11, 9.69, 11.19], [2.3, 8.24, 12.04], [0.06, 6.83, 12.44], [4.46, 9.39, 13.76], [2.18, 5.58, 14.12], [4.38, 7.01, 15.03], [2.13, 8.45, 15.56], [4.35, 9.88, 16.34], [2.14, 6.07, 16.96], [4.36, 7.51, 17.65], [2.12, 8.94, 18.31], [4.35, 10.38, 19.0], [2.12, 6.56, 19.66], [4.35, 7.99, 20.34], [2.11, 9.43, 21.02], [4.35, 5.61, 21.67], [2.1, 7.04, 22.38], [4.35, 8.48, 23.01], [2.1, 9.91, 23.74], [6.86, 7.29, 2.46], [4.61, 5.85, 3.19], [6.86, 9.68, 3.81], [4.61, 8.25, 4.53], [6.85, 6.81, 5.17], [4.6, 5.38, 5.85], [6.84, 9.2, 6.52], [4.6, 7.77, 7.21], [6.83, 6.33, 7.88], [4.59, 10.15, 8.53], [6.83, 8.72, 9.23], [4.58, 7.29, 9.88], [6.82, 5.86, 10.59], [4.56, 9.67, 11.16], [6.78, 8.21, 11.98], [4.54, 6.82, 12.46], [8.93, 9.35, 13.78], [6.65, 5.57, 14.11], [8.85, 6.98, 15.04], [6.62, 8.52, 15.53], [8.87, 9.87, 16.35], [6.6, 6.12, 16.96], [8.85, 7.51, 17.65], [6.6, 8.95, 18.32], [8.85, 10.38, 19.0], [6.6, 6.56, 19.66], [8.83, 7.99, 20.34], [6.59, 9.43, 21.02], [8.83, 5.61, 21.67], [6.58, 7.04, 22.38], [8.83, 8.48, 23.01], [6.58, 9.91, 23.74], [-2.29, 6.63, 14.88]], "top_of_the_easiest_route_A": [[-4.38, 6.34, 0.64], [-2.14, 10.18, 1.0], [-4.33, 8.73, 1.9], [-0.15, 6.1, 24.29], [-2.34, 7.55, 25.2], [-0.1, 8.97, 25.56], [0.1, 1.09, 0.64], [2.34, 4.92, 1.0], [0.15, 3.47, 1.9], [4.33, 0.84, 24.29], [2.14, 2.29, 25.2], [4.38, 3.71, 25.56], [0.1, 6.34, 0.64], [2.34, 10.18, 1.0], [0.15, 8.73, 1.9], [4.33, 6.1, 24.29], [2.14, 7.55, 25.2], [4.38, 8.97, 25.56], [4.59, 6.34, 0.64], [6.82, 10.18, 1.0], [4.64, 8.73, 1.9], [8.81, 6.1, 24.29], [6.62, 7.55, 25.2], [8.86, 8.97, 25.56], [-2.09, 7.29, 2.46], [-4.34, 5.86, 3.19], [-2.09, 9.68, 3.81], [-4.33, 8.25, 4.53], [-2.09, 6.82, 5.17], [-4.33, 5.39, 5.85], [-2.09, 9.21, 6.52], [-4.33, 7.78, 7.21], [-2.09, 6.35, 7.88], [-4.33, 10.16, 8.53], [-2.09, 8.74, 9.25], [-4.34, 7.3, 9.87], [-2.1, 5.89, 10.6], [-4.34, 9.68, 11.16], [-2.14, 8.16, 12.03], [-4.38, 6.82, 12.46], [-0.13, 9.41, 13.76], [-2.35, 5.57, 14.12], [-0.17, 7.02, 15.02], [-2.41, 8.44, 15.64], [-0.15, 9.88, 16.34], [-2.4, 6.06, 16.95], [-0.16, 7.5, 17.66], [-2.4, 8.93, 18.33], [-0.16, 10.37, 19.0], [-2.4, 6.55, 19.67], [-0.16, 7.99, 20.34], [-2.4, 9.42, 21.03], [-0.15, 5.61, 21.67], [-2.4, 7.04, 22.38], [-0.14, 8.47, 23.01], [-2.39, 9.91, 23.74], [2.39, 2.04, 2.46], [0.14, 0.6, 3.18], [2.39, 4.42, 3.81], [0.15, 3.0, 4.53], [2.39, 1.56, 5.17], [0.15, 0.13, 5.85], [2.39, 3.96, 6.53], [0.16, 2.53, 7.2], [2.39, 1.09, 7.88], [0.15, 4.91, 8.54], [2.39, 3.49, 9.24], [0.15, 2.06, 9.88], [2.39, 0.61, 10.6], [0.16, 4.45, 11.19], [2.36, 3.02, 12.04], [0.2, 1.63, 12.45], [4.38, 4.17, 13.73], [2.13, 0.32, 14.11], [4.32, 1.76, 15.02], [2.08, 3.19, 15.57], [4.28, 4.62, 16.34], [2.09, 0.81, 16.94], [4.32, 2.24, 17.66], [2.07, 3.68, 18.31], [4.31, 5.12, 19.0], [2.08, 1.3, 19.66], [4.32, 2.73, 20.34], [2.08, 4.17, 21.02], [4.33, 0.35, 21.67], [2.09, 1.78, 22.38], [4.34, 3.22, 23.01], [2.09, 4.66, 23.74], [2.39, 7.29, 2.46], [0.14, 5.86, 3.19], [2.39, 9.68, 3.81], [0.15, 8.25, 4.53], [2.39, 6.82, 5.18], [0.15, 5.39, 5.85], [2.39, 9.21, 6.53], [0.15, 7.78, 7.21], [2.39, 6.35, 7.88], [0.15, 10.17, 8.53], [2.39, 8.74, 9.25], [0.15, 7.3, 9.89], [2.4, 5.88, 10.6], [0.21, 9.65, 11.16], [2.38, 8.21, 12.07], [0.12, 6.81, 12.47], [4.38, 9.42, 13.73], [2.12, 5.56, 14.1], [4.3, 7.02, 15.02], [2.07, 8.46, 15.57], [4.33, 9.89, 16.3], [2.07, 6.07, 16.94], [4.31, 7.5, 17.66], [2.08, 8.94, 18.31], [4.32, 10.37, 18.99], [2.08, 6.55, 19.66], [4.32, 7.99, 20.34], [2.09, 9.42, 21.02], [4.32, 5.61, 21.67], [2.09, 7.04, 22.38], [4.34, 8.47, 23.01], [2.09, 9.91, 23.74], [6.87, 7.29, 2.46], [4.62, 5.86, 3.18], [6.87, 9.68, 3.81], [4.63, 8.25, 4.53], [6.87, 6.82, 5.17], [4.63, 5.39, 5.85], [6.87, 9.21, 6.52], [4.63, 7.78, 7.2], [6.87, 6.35, 7.86], [4.63, 10.17, 8.53], [6.88, 8.75, 9.23], [4.62, 7.3, 9.87], [6.85, 5.87, 10.52], [4.62, 9.7, 11.17], [6.81, 8.4, 11.94], [4.62, 6.83, 12.45], [8.83, 9.36, 13.74], [6.48, 5.52, 14.46], [8.8, 7.0, 15.08], [6.56, 8.45, 15.58], [8.81, 9.89, 16.31], [6.54, 6.07, 17.02], [8.8, 7.5, 17.67], [6.56, 8.94, 18.31], [8.8, 10.37, 18.98], [6.56, 6.55, 19.68], [8.8, 7.99, 20.35], [6.57, 9.42, 21.02], [8.81, 5.61, 21.67], [6.57, 7.04, 22.39], [8.82, 8.47, 23.01], [6.57, 9.91, 23.74], [-1.66, 11.01, 12.62]]}, "run_times": ["search for forms and paths on the learned potential PET-MAD, 20 runs (127 to 153 atoms): 2 to 3,137 s each on 8 vCPUs (AMD EPYC, Intel Xeon).", "search for forms and paths on the learned potential PET-MAD, 2 runs (151 to 153 atoms): 4,709 to 7,744 s each on 16 vCPUs (AMD EPYC, Intel Xeon).", "r²SCAN relaxations of forms, paths and saddles in the DFT code, 33 runs (128 to 153 atoms): 150 to 5,701 s each on 16 vCPUs (AMD EPYC, Intel Xeon).", "r²SCAN single point, with a search for lower electronic states, in the DFT code, 15 runs (129 to 153 atoms): 44 to 79 s each on one H100.", "PBEsol stresses of the perfect crystal, for its lattice, in the DFT code (1 atoms): 4 s on 16 vCPUs (AMD EPYC).", "PBEsol single point, with a search for lower electronic states, in the DFT code, 7 runs (129 to 153 atoms): 17 to 36 s each on one H100.", "RPBE stresses of the perfect crystal, for its lattice, in the DFT code (1 atoms): 5 s on 16 vCPUs (AMD EPYC).", "RPBE single point, with a search for lower electronic states, in the DFT code, 6 runs (152 to 153 atoms): 29 to 40 s each on one H100.", "r²SCAN single point, with a search for lower electronic states, in the DFT code, 2 runs (128 to 129 atoms): 40 to 42 s each on one H200.", "PBEsol single point, with a search for lower electronic states, in the DFT code, 2 runs (128 to 129 atoms): 18 to 19 s each on one H200.", "RPBE single point, with a search for lower electronic states, in the DFT code, 3 runs (128 to 129 atoms): 16 to 21 s each on one H200.", "r²SCAN relaxations of forms, paths and saddles in the DFT code, 5 runs (129 atoms): 147 to 1,610 s each on 8 vCPUs (AMD EPYC).", "r²SCAN relaxations of forms, paths and saddles in the DFT code, in which at least one calculation stopped for want of memory: 202 s on 8 vCPUs (AMD EPYC).", "r²SCAN single point, with a search for lower electronic states, in the DFT code (128 atoms): 372 s on 16 vCPUs (AMD EPYC).", "PBEsol single point, with a search for lower electronic states, in the DFT code (128 atoms): 125 s on 16 vCPUs (AMD EPYC).", "RPBE single point, with a search for lower electronic states, in the DFT code (128 atoms): 130 s on 16 vCPUs (AMD EPYC)."]}